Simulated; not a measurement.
{"property": "nucleation of a metal on a surface: a small cluster, flat against heaped", "metal": "Ti", "atoms": 6, "substrate": "bare TiC(100)", "series": ["Ti clusters on bare TiC(100), by the number of atoms", "Clusters of 6 atoms on bare TiC(100), by the metal", "Clusters of 6 Ti atoms, by the substrate"], "slab": "The slab was cut from the bulk crystal, with 4 atomic layers. The lowest 2 are held at the bulk's places. Its cell has 104 atoms. ", "method": "Plane-wave PAW DFT, with a dipole correction, a 3×3 k-mesh and 0.15 eV of Gaussian smearing, from which the energies are extrapolated to none. r²SCAN+rVV10 (cutoff 450 eV) chose the structures. RPBE (420 eV) and PBEsol (420 eV) relaxed those again wherever they give a value, with no wider search. All are on r²SCAN+rVV10's lattice. In the DFT code each final energy had a search for lower electronic states with collinear spins, which doesn't try every magnetic order. There is no spin–orbit, zero-point or thermal term, and no vibrations were calculated. The free atom is in each method's lowest state, which needn't be the real atom's.", "search": "The learned potentials PET-MAD-S v1.6.0 and PET-OMat-S v1.0.0 (with D3) and a third one relaxed 510 random, grown and altered starts, and any that split or came within 4.3 Å of its periodic image was dropped. r²SCAN+rVV10 at 450 eV on a 2×2 k-mesh shifted off Γ began to relax 26 of their low structures, and went on with 9, of which 3 had the full settings. A potential also chose some of the relaxations' steps, but every structure here ends on DFT's own forces (at most 0.06 eV/Å, or 0.08 in the other relaxed methods).", "definitions": "A cluster is heaped if an atom sits on top of others, or stands over 1.2 Å above one and clearly further from the slab, so an upright one counts. Any other is called flat, and can be tilted, puckered or even three-dimensional. Either may be a saddle. One under which a bond of the slab has parted counts apart, as reacted. Reactions, alloying and defects weren't searched for. But for their difference, the energies are of the lower of flat and heaped, and a positive binding is a gain.", "known_errors": "This method missed our own marks against measurements. In r²SCAN+rVV10, dimers' binding on metals had a median error of 47% (0.09 eV; always guessing the measured median gives 34%), too strong in 6 of 14, with the right sign in 10 of 11 changes over 0.1 eV. Lone atoms' binding, nearly all on metals, had a median error of 26% (0.53 eV; always guessing the measured median gives 15%), too strong in 21 of 26, with the right sign in 48 of 62 changes over 0.1 eV. Whether the flat cluster of six is the lower gave the observed wetting in 50 of 59 pairs, and wrongly said 'wets' in 9 and 'does not wet' in 0, while guessing that metals alone are wetted gets 50. No nitride, silica or passivated face was among these. A search of twice the effort from another seed, on 25 random pairs of this sort, ended over 0.1 eV lower for 8 of 129 structures and as much higher for 1 (by at most 1.2 eV, or 11% of that one's binding against free atoms). It found 6 forms that the first hadn't, and missed 3. With a denser mesh (and a metal one layer thicker) or a wider sheet, the binding per atom of 12 clusters of four against free atoms moved by at most 0.09 eV (2%). Heaped less flat moved by at most 0.11 eV (10% of its mean size), but for one case whose new search missed the lowest heap, by 2.0 eV.", "doubts": ["Some of these results are doubtful; see the notes after them."], "energies_eV": {"heaped less flat, for the whole cluster (positive if flat is lower)": {"r²SCAN+rVV10": 0.35, "RPBE": 0.37, "PBEsol": 0.69}, "binding per atom, against lone adatoms": {"r²SCAN+rVV10": 0.4, "RPBE": 0.55, "PBEsol": 0.62}, "binding of the last atom, against a lone adatom": {"r²SCAN+rVV10": 0.41, "RPBE": 0.68, "PBEsol": 0.86}, "energy per atom over the bulk metal": {"r²SCAN+rVV10": 0.69, "RPBE": 0.69, "PBEsol": 0.65}, "binding per atom, against free atoms": {"r²SCAN+rVV10": 4.19, "RPBE": 4.12, "PBEsol": 5.17}, "binding against two clusters, of 4 and 2 atoms": {"r²SCAN+rVV10": 0.78, "RPBE": 0.84, "PBEsol": 1.02}, "binding against two clusters, of 3 and 3 atoms": {"r²SCAN+rVV10": 0.7, "RPBE": 0.68, "PBEsol": 0.71}}, "agreement_on_the_sign": {"heaped less flat, for the whole cluster (positive if flat is lower)": "all 3 methods agree", "binding per atom, against lone adatoms": "all 3 methods agree"}, "reacted_over_the_lowest_intact_in_r²SCAN+rVV10_eV": -0.31, "structures_in_r²SCAN+rVV10": {"surface_cell_ang": [[11.02, 0.0], [0.0, 11.02]], "flat": {"shape": "planar", "raised_atoms": 0, "distances_between_neighbours_ang": [2.57, 2.57, 2.66, 2.67, 2.79, 2.97, 2.98, 3.1, 3.16], "each_atom's_nearest_in_the_slab_ang": ["C 2.09, C 2.12", "C 2.12, C 2.16", "C 2.14, C 2.36", "C 2.07, C 2.34", "C 2.10", "C 2.11, C 2.19"], "heights_over_the_clean_slab's_highest_atom_but_H_ang": [2.11, 2.21, 2.02, 1.93, 2.02, 1.96], "largest_move_of_a_slab_atom_but_H_ang": 0.75, "bader_charge_e": 4.3, "atoms'_Hirshfeld_moments_muB": [0.7, 0.0, 0.3, 1.1, -0.2, 1.3], "moment_of_the_cell_muB": 4.3, "work_function_eV": 3.2, "binding_within_the_cluster_lifted_off_and_frozen_eV": 9.45, "binding_of_that_frozen_cluster_to_the_slab_eV": 15.66, "distance_to_its_periodic_image_ang": 6.1, "atoms_from_its_middle_ang": ["Ti 2.54 -0.34 0.06", "Ti -0.08 1.30 0.17", "Ti 0.07 -1.34 -0.02", "Ti 2.61 -2.91 -0.11", "Ti -2.42 0.26 -0.02", "Ti -2.72 3.04 -0.08"], "nearest_slab_atoms_ang": ["C 2.15 -3.78 -1.93", "C 1.13 0.32 -1.32", "C -3.01 -0.38 -1.93", "C -1.37 2.02 -1.35", "C 3.70 -1.31 -1.43", "C -0.41 -2.06 -1.98", "C -3.78 3.81 -1.83", "Ti -3.51 1.71 -2.19", "Ti 1.66 -1.68 -2.23", "Ti -1.64 4.35 -2.14", "Ti 3.44 0.95 -2.12", "Ti -0.88 0.02 -2.21", "Ti 4.34 -3.42 -2.16", "Ti 0.91 2.66 -2.09"]}, "heaped": {"shape": "three-dimensional", "raised_atoms": 1, "distances_between_neighbours_ang": [2.5, 2.54, 2.59, 2.66, 2.72, 2.73, 2.76, 2.8, 2.9, 3.29, 3.35, 3.56], "each_atom's_nearest_in_the_slab_ang": ["C 3.47", "C 2.07", "C 2.05", "C 2.20, C 2.24", "C 2.08", "C 2.14, C 2.38"], "heights_over_the_clean_slab's_highest_atom_but_H_ang": [4.13, 2.0, 2.14, 2.01, 2.12, 2.06], "largest_move_of_a_slab_atom_but_H_ang": 0.74, "bader_charge_e": 2.94, "atoms'_Hirshfeld_moments_muB": [1.7, -0.3, 0.8, 0.5, -0.6, -0.9], "moment_of_the_cell_muB": 0.9, "work_function_eV": 3.21, "binding_within_the_cluster_lifted_off_and_frozen_eV": 11.64, "binding_of_that_frozen_cluster_to_the_slab_eV": 13.13, "distance_to_its_periodic_image_ang": 5.8, "atoms_from_its_middle_ang": ["Ti 0.04 -0.08 1.72", "Ti 1.36 1.08 -0.41", "Ti -0.56 2.81 -0.27", "Ti -1.32 0.26 -0.40", "Ti 1.43 -1.64 -0.29", "Ti -0.94 -2.44 -0.35"], "nearest_slab_atoms_ang": ["C -0.69 3.37 -2.24", "C 1.88 1.63 -2.34", "C 0.14 -0.78 -1.67", "C -1.51 -3.38 -2.19", "C -2.38 0.79 -2.30", "C 2.67 -2.54 -2.20", "Ti -0.28 1.28 -2.60", "Ti -2.09 -1.31 -2.56", "Ti 2.39 -0.45 -2.56", "Ti 0.64 -3.10 -2.51", "Ti 1.48 3.81 -2.48", "Ti -2.86 2.95 -2.48"]}, "reacted": {"shape": "planar", "distances_between_neighbours_ang": [2.57, 2.57, 2.6, 2.6, 2.82, 2.82, 3.07, 3.07, 3.21], "each_atom's_nearest_in_the_slab_ang": ["C 2.14, C 2.26", "C 2.09, C 2.21", "C 2.12, C 2.20", "C 2.06", "C 2.14, C 2.26", "C 2.06"], "heights_over_the_clean_slab's_highest_atom_but_H_ang": [1.98, 2.33, 2.01, 2.02, 1.98, 2.02], "slab_bonds_parted": {"C–Ti": 2}, "largest_move_of_a_slab_atom_but_H_ang": 0.82, "bader_charge_e": 4.1, "atoms'_Hirshfeld_moments_muB": [1.4, 0.4, 1.5, -0.4, 1.4, -0.4], "moment_of_the_cell_muB": 5.1, "work_function_eV": 3.28, "distance_to_its_periodic_image_ang": 5.9, "atoms_from_its_middle_ang": ["Ti 2.78 0.68 -0.08", "Ti 0.25 0.37 0.27", "Ti -1.53 -2.29 -0.05", "Ti 1.28 -2.00 -0.04", "Ti -0.44 2.82 -0.08", "Ti -2.33 0.41 -0.04"], "nearest_slab_atoms_ang": ["C 1.99 -2.45 -1.92", "C -3.03 0.89 -1.92", "C -0.55 -0.83 -1.24", "C -1.31 3.47 -1.91", "C 3.71 0.13 -1.92", "C -2.20 -3.31 -1.87", "C 1.14 1.71 -1.24", "Ti 1.62 -0.34 -2.17", "Ti -0.94 1.36 -2.17", "Ti -2.74 -1.24 -2.20", "Ti -0.09 -3.00 -2.20", "Ti 3.38 2.32 -2.16", "Ti 0.85 3.99 -2.17"]}}, "lone_adatom": {"binding_against_the_free_atom_eV": {"r²SCAN+rVV10": 3.78, "RPBE": 3.57, "PBEsol": 4.55}, "in_r²SCAN+rVV10": {"each_atom's_nearest_in_the_slab_ang": ["C 2.07, C 2.07"], "heights_over_the_clean_slab's_highest_atom_but_H_ang": [1.73], "largest_move_of_a_slab_atom_but_H_ang": 0.27, "bader_charge_e": 1.08, "atoms'_Hirshfeld_moments_muB": [1.4], "moment_of_the_cell_muB": 1.8, "work_function_eV": 3.48}}, "free_atom's_unpaired_electrons": {"r²SCAN+rVV10": 4.0, "RPBE": 3.7, "PBEsol": 4.0}, "bulk_metal_cohesive_energy_eV": {"r²SCAN+rVV10": 4.87, "RPBE": 4.81, "PBEsol": 5.82}, "clean_slab_in_r²SCAN+rVV10": {"work_function_eV": 4.5}, "other_runs": "Those of the lone adatom, the clean slab and the other references are in this pair's record of two atoms, and each smaller cluster's in its own.", "notes_on_the_results": {"doubts": ["With 6 Ti a learned potential gave a lower structure that came too near its periodic image, such as an endless chain, so a larger cell may hold a lower and longer shape.", "With 4, 5 and 6 Ti a reacted structure lies lower in r²SCAN+rVV10, so the intact ones that the energies use are only metastable.", "The program questioned the state or energy of the flat cluster of 5 in RPBE (reoriented_spins)."]}, "run_times": ["relaxations with a learned potential, and not DFT, 5 runs (110 atoms): 1 to 19 s each on one shared H100.", "search for a cluster's structures on the learned potential PET-MAD-S v1.6.0 (110 atoms): 396 s on 8 vCPUs (Intel Xeon).", "search for a cluster's structures on the learned potential PET-OMat-S v1.0.0 (110 atoms): 812 s on 8 vCPUs (AMD EPYC).", "r²SCAN+rVV10 points of a first look at a cluster, in the DFT code, 11 runs (110 atoms): 265 to 697 s each on 16 vCPUs (AMD EPYC, Intel Xeon).", "r²SCAN+rVV10 points of a first look at a cluster (first steps chosen on PET-MAD-S v1.6.0, corrected to them), in the DFT code, 6 runs (110 atoms): 261 to 535 s each on 16 vCPUs (AMD EPYC, Intel Xeon, Intel Xeon 6975P-C).", "r²SCAN+rVV10 points of a first look at a cluster (first steps chosen on PET-OMat-S v1.0.0, corrected to them), in the DFT code, 9 runs (110 atoms): 210 to 464 s each on 16 vCPUs (AMD EPYC, AMD EPYC 9755, Intel Xeon, Intel Xeon 6975P-C).", "r²SCAN+rVV10 points that relax a cluster (first steps chosen on PET-MAD-S v1.6.0, corrected to them), in the DFT code, 3 runs (110 atoms): 311 to 704 s each on 16 vCPUs (AMD EPYC, Intel Xeon, Intel Xeon 6975P-C).", "r²SCAN+rVV10 points that relax a cluster (first steps chosen on PET-OMat-S v1.0.0, corrected to them), in the DFT code, 3 runs (110 atoms): 152 to 727 s each on 16 vCPUs (AMD EPYC, AMD EPYC 9755).", "r²SCAN+rVV10 points that relax a cluster, in the DFT code (110 atoms): 336 s on 16 vCPUs (AMD EPYC 9755).", "r²SCAN+rVV10 points that relax a cluster, with the search for lower states (first steps chosen on PET-OMat-S v1.0.0, corrected to them), in the DFT code (110 atoms): 2,781 s on 32 vCPUs (Intel Xeon).", "r²SCAN+rVV10 points that relax a cluster, with the search for lower states (first steps chosen on PET-MAD-S v1.6.0, corrected to them), in the DFT code, 2 runs (110 atoms): 1,222 to 3,944 s each on 32 vCPUs (AMD EPYC, Intel Xeon).", "RPBE points that relax a cluster, with the search for lower states (first steps chosen on PET-OMat-S v1.0.0, corrected to them), in the DFT code (110 atoms): 535 s on 32 vCPUs (AMD EPYC).", "PBEsol points that relax a cluster, with the search for lower states (first steps chosen on PET-OMat-S v1.0.0, corrected to them), in the DFT code (110 atoms): 710 s on 32 vCPUs (AMD EPYC).", "r²SCAN+rVV10 single points of a cluster lifted off its slab, with the search for lower states, in the DFT code, 2 runs (6 atoms): 980 to 1,111 s each on 8 vCPUs (AMD EPYC).", "RPBE points that relax a cluster, with the search for lower states (first steps chosen on PET-MAD-S v1.6.0, corrected to them), in the DFT code (110 atoms): 379 s on 32 vCPUs (AMD EPYC).", "PBEsol points that relax a cluster, with the search for lower states (first steps chosen on PET-MAD-S v1.6.0, corrected to them), in the DFT code (110 atoms): 509 s on 32 vCPUs (AMD EPYC)."]}